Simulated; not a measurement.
{"material": "F-43m CdS(110) on P-4m2 HgCdTe₂(100) [zincblende (110)]", "family": "junctions of semiconductors and insulators", "design": {"substrate": "HgCdTe2", "film": "CdS F-43m", "fit": 1}, "method": "One abrupt interface between two stoichiometric slabs in vacuum, at 0 K, with the film strained to the substrate. Indices are on the axes of each space group's standard setting. Each crystal was relaxed beforehand in r²SCAN+rVV10 in VASP. The learned potential PET-MAD ranked its faces and endings, and with D3 chose the arrangement, and but for magnetic metals and some other magnets set the film's thinning and inner displacements and each slab's far face, which DFT holds as they are. r²SCAN+rVV10 in our DFT code (PAW, 480 eV, dipole correction) relaxed up to 6 Å on each side of the interface, and the same atoms of each slab alone, for up to three pairs of endings. The values are those of the pair with the highest work of separation less the cost of its two cuts, which is the potential's less what the bare slabs gain in DFT. Band edges are those of the unstrained bulk crystals in HSE06, plus any spin–orbit shift from r²SCAN in VASP, lined up by the atoms' potentials in each slab's middle, and followed to the interface along any field there.", "check_against_measurements": {"summary": "The valence offsets were compared with published measurements on 103 pairs, whatever face was measured, and the conduction offsets on 40, many of them derived from measured gaps. They were 0.91 and 0.93 eV off (root mean square). Half of the valence offsets were within 0.38 eV, but 19 missed by over 1 eV, and the worst by 3.9 eV. Sorted afterwards, those with a face that is said to be made neutral by a partly filled plane, or with a warning of a field, did no better than predicting no change, and those with a gap of over 6 eV were about 1.2 eV off. The work and the dipole are unchecked. About a fifth of the library was added after this comparison: most of its magnets, ordered alloys and semimetals, every crystal of over 24 atoms, and those with Pr, Nd or a noble gas.", "properties": {"valence offset": {"bar": "missed, with a mean error in a change of 0.92 eV, against a bar of 0.35 and 1.76 for predicting no change", "least_change_taken_as_resolved": "0.95 eV"}, "conduction offset": {"bar": "missed, with a mean error in a change of 0.70 eV, against a bar of 0.35 and 1.42 for predicting no change", "least_change_taken_as_resolved": "0.95 eV"}}}, "known_limit": "Our DFT code often warns that a k-mesh, which is shifted off Γ, lacks the crystal's symmetry. For 107 bulk crystals with that warning, the HSE06 gaps were within 0.1 eV of VASP's. Its effect on the slabs is untested.", "warnings": ["Spin–orbit coupling may close or invert HgCdTe₂'s gap, which these edges don't allow for, so they may be out by a few tenths of an eV.", "Under this face, HgCdTe₂'s ordered cell has planes with unlike shares of Hg and Cd, where a random alloy's are alike. So its bare levels and the values belong to this ordering and ending, and needn't be the alloy's.", "HgCdTe₂ is a small ordered cell, which stands for a crystal whose mixed atoms are usually disordered. Its gap and band edges may differ from a random one's by a few tenths of an eV.", "Nothing tests how far the two crystals would react in time, or whether this interface could be grown. Other faces, endings or oxygen contents can give very different values."], "substrate": {"formula": "HgCdTe2", "space_group": "P-4m2", "lattice_lengths_A": [4.609, 4.609, 6.555], "face": "(100)", "cells_in_the_ending": 1, "outer_planes_before_relaxing": "CdTe, HgTe at 2.3 Å", "on_the_relaxed_bare_face": "each element's outermost atom lies at a depth of 0.0 Å for Te, 0.8 Å for Cd and 2.4 Å for Hg", "hse06_gap_eV": 0.43, "r2scan_rvv10_gap_without_spin_orbit_coupling_eV": 0.29, "spin_orbit_coupling_included": true, "bare_ionisation_energy_eV": 5.1, "bare_electron_affinity_eV": 4.67}, "film": {"formula": "CdS", "space_group": "F-43m", "lattice_lengths_A": [5.862, 5.862, 5.862], "face": "(110)", "cells_in_the_ending": 1, "outer_planes_before_relaxing": "CdS, CdS at 2.1 Å", "on_the_relaxed_bare_face": "each element's outermost atom lies at a depth of 0.0 Å for S and 0.7 Å for Cd", "note": "The lattice lengths are the unstrained crystal's, and the bare levels the strained film's.", "hse06_gap_eV": 2.11, "r2scan_rvv10_gap_without_spin_orbit_coupling_eV": 1.5, "spin_orbit_coupling_included": true, "bare_ionisation_energy_eV": 6.66, "bare_electron_affinity_eV": 4.55}, "fit": "4 cells of CdS(110) on 3 of HgCdTe₂(100), with [1-10] along [011], in 90.6 Å² and 148 atoms; the film is strained by −3.2% and −3.7% in the plane and +3.9% along its normal", "values": {"valence_offset_eV": -1.01, "conduction_offset_eV": 0.67, "work_of_separation_J_per_m2": 0.28, "shortest_distance_across_A": 2.54, "interface_dipole_eV": 0.55, "alignment": "straddling (type I), with the lower conduction edge in HgCdTe₂ and the higher valence edge in HgCdTe₂"}, "standard_errors": {}, "definitions": {"valence_offset_eV": "The film's valence edge less the substrate's.", "conduction_offset_eV": "The film's conduction edge less the substrate's.", "work_of_separation_J_per_m2": "The energy to part the interface into two relaxed slabs, with the film still strained.", "shortest_distance_across_A": "The shortest distance between an atom of the substrate and one of the film.", "interface_dipole_eV": "How far joining raises the film's levels against the substrate's, from where a common vacuum level puts them."}, "search": ["the learned potential PET-MAD, with D3's dispersion, relaxed 32 placings of 2 pairs of endings, and has a work of separation of 0.29 J/m² for this one", "HgCdTe₂ ends, before relaxing and in one cell of its face, in CdTe, HgTe at 2.3 Å", "CdS ends, before relaxing and in one cell of its face, in CdS, CdS at 2.1 Å", "HgCdTe₂'s indices are on its ordered cell's axes, and its (100) is the (110) face of its parent zincblende"], "other_endings": ["in the same DFT with HgCdTe₂ ending in HgTe, CdTe at 2.3 Å, which ranks 0.08 J/m² behind: valence offset −1.27 eV, conduction offset +0.41 eV, dipole +0.18 eV and work of separation 0.20 J/m², with a bare ionisation energy of 5.21 eV for HgCdTe₂ and S–Te nearest across (its joined cell's furthest atom, of Hg, moved 1.35 Å; less sure, for a rearranged joined cell)"], "bonding": "shortest distance across 2.54 Å (S–Cd, the film's atom first); contacts within 1.17 times their covalent radii and 0.7 Å of both atoms' shortest: S–Cd 2.2 per nm² at 2.54–2.68 Å, Cd–Te 3.3 per nm² at 2.97–2.99 Å, Cd–Cd 1.1 per nm² at 3.22 Å", "structure": {"cell_A": [[4.609, 6.555, 0.0], [-9.218, 6.555, 0.0], [0.0, 0.0, 60.48]], "symbols": "Hg Te Cd Te Hg Te Cd Te Hg Te Cd Te Hg Te Cd Te Hg Te Cd Te Hg Te Cd Te Hg Te Cd Te Hg Te Cd Te Hg Te Cd Te Hg Te Cd Te Hg Te Cd Te Hg Te Cd Te Hg Te Cd Te Hg Te Cd Te Hg Te Cd Te Cd S Cd S Cd S Cd S Cd S Cd S Cd S Cd S Cd S Cd S Cd S Cd S Cd S Cd S Cd S Cd S Cd S Cd S Cd S Cd S Cd S Cd S Cd S Cd S Cd S Cd S Cd S Cd S Cd S Cd S Cd S Cd S Cd S Cd S Cd S Cd S Cd S Cd S Cd S Cd S Cd S Cd S Cd S Cd S", "substrate_atoms": 60, "positions_from_the_learned_potential_A": [[-4.61, 6.11, 8.52], [-2.31, 11.33, 7.72], [-2.3, 9.91, 10.16], [-4.61, 8.26, 10.27], [-4.61, 6.56, 12.55], [-2.3, 11.46, 12.55], [-2.3, 9.83, 14.85], [-4.61, 8.2, 14.85], [-4.61, 6.56, 17.16], [-2.3, 11.46, 17.16], [-2.3, 9.83, 19.46], [-4.61, 8.2, 19.46], [-4.61, 6.56, 21.76], [-2.3, 11.46, 21.76], [-2.3, 9.83, 24.07], [-4.61, 8.2, 24.07], [-4.81, 6.73, 26.45], [-2.24, 11.32, 26.54], [-2.03, 9.45, 28.73], [-4.7, 8.28, 28.81], [-4.61, 12.66, 8.52], [2.3, 4.78, 7.72], [2.31, 3.36, 10.16], [0.0, 1.7, 10.27], [0.0, 0.0, 12.55], [2.3, 4.91, 12.55], [2.3, 3.28, 14.85], [-0.0, 1.65, 14.85], [0.0, 0.0, 17.16], [2.3, 4.91, 17.16], [2.3, 3.28, 19.46], [-0.0, 1.65, 19.46], [0.0, 0.0, 21.76], [2.3, 4.91, 21.76], [2.3, 3.28, 24.07], [-0.0, 1.65, 24.07], [-9.07, 6.51, 26.44], [2.45, 4.96, 26.33], [2.45, 3.56, 28.74], [0.05, 2.16, 28.12], [-0.0, 6.11, 8.52], [-2.31, 4.78, 7.72], [-2.3, 3.36, 10.16], [0.0, 8.26, 10.27], [0.0, 6.56, 12.55], [-2.3, 4.91, 12.55], [-2.3, 3.28, 14.85], [0.0, 8.2, 14.85], [0.0, 6.56, 17.16], [-2.3, 4.91, 17.16], [-2.3, 3.28, 19.46], [0.0, 8.2, 19.46], [0.0, 6.56, 21.76], [-2.3, 4.91, 21.76], [-2.3, 3.28, 24.07], [0.0, 8.2, 24.07], [0.05, 6.42, 26.28], [-2.46, 5.1, 26.24], [-2.57, 2.94, 27.92], [0.19, 7.7, 28.82], [-0.34, 2.7, 52.07], [1.81, 3.64, 52.76], [-6.46, 9.52, 50.54], [-6.38, 7.01, 50.35], [-0.66, 2.93, 48.22], [1.73, 3.7, 48.32], [-6.47, 9.52, 46.13], [-6.38, 7.01, 46.13], [-0.7, 2.96, 43.98], [1.69, 3.73, 43.98], [-6.47, 9.52, 41.82], [-6.38, 7.01, 41.82], [-0.7, 2.96, 39.67], [1.69, 3.73, 39.67], [-6.47, 9.52, 37.52], [-6.38, 7.01, 37.52], [-0.79, 2.92, 35.34], [1.6, 3.76, 35.4], [-6.57, 9.59, 33.23], [-6.44, 7.08, 33.17], [-0.41, 2.4, 31.07], [1.59, 3.9, 31.11], [-4.95, 5.98, 52.07], [-2.8, 6.92, 52.76], [-1.85, 6.24, 50.54], [-1.77, 3.73, 50.35], [-5.27, 6.21, 48.22], [-2.88, 6.98, 48.32], [-1.86, 6.24, 46.13], [-1.77, 3.73, 46.13], [-5.31, 6.24, 43.98], [-2.92, 7.01, 43.98], [-1.86, 6.24, 41.82], [-1.77, 3.73, 41.82], [-5.31, 6.24, 39.67], [-2.92, 7.01, 39.67], [-1.86, 6.24, 37.52], [-1.77, 3.73, 37.52], [-5.38, 6.28, 35.32], [-2.93, 6.91, 35.37], [-1.75, 5.95, 33.35], [-1.74, 3.46, 33.05], [-5.1, 6.46, 31.12], [-2.61, 6.75, 31.17], [1.96, 5.98, 52.07], [-0.5, 0.36, 52.76], [-8.76, 6.24, 50.54], [-4.07, 10.29, 50.35], [1.64, 6.21, 48.22], [-0.58, 0.43, 48.32], [-8.77, 6.24, 46.13], [-4.07, 10.29, 46.13], [1.6, 6.24, 43.98], [-0.62, 0.45, 43.98], [-8.77, 6.24, 41.82], [-4.07, 10.29, 41.82], [1.6, 6.24, 39.67], [-0.62, 0.45, 39.67], [-8.77, 6.24, 37.52], [-4.07, 10.29, 37.52], [1.63, 6.27, 35.37], [-0.59, 0.42, 35.37], [-4.2, 12.72, 33.2], [-4.15, 10.21, 33.5], [1.5, 6.44, 31.18], [3.98, 6.52, 31.0], [-2.65, 9.26, 52.07], [-5.11, 3.64, 52.76], [-4.15, 2.96, 50.54], [0.54, 7.01, 50.35], [-2.97, 9.49, 48.22], [-5.19, 3.7, 48.32], [-4.16, 2.96, 46.13], [0.53, 7.01, 46.13], [-3.01, 9.52, 43.98], [-5.23, 3.73, 43.98], [-4.16, 2.96, 41.82], [0.53, 7.01, 41.82], [-3.01, 9.52, 39.67], [-5.23, 3.73, 39.67], [-4.16, 2.96, 37.52], [0.53, 7.01, 37.52], [-2.87, 9.4, 35.52], [-5.16, 3.76, 35.3], [-4.22, 3.1, 33.01], [0.46, 7.14, 33.33], [-2.78, 9.08, 31.86], [-5.53, 3.97, 30.94]], "relaxed_positions_A": [[-4.61, 6.11, 8.52], [-2.31, 11.33, 7.72], [-2.3, 9.91, 10.16], [-4.61, 8.26, 10.27], [-4.61, 6.56, 12.55], [-2.3, 11.46, 12.55], [-2.3, 9.83, 14.85], [-4.61, 8.2, 14.85], [-4.61, 6.56, 17.16], [-2.3, 11.46, 17.16], [-2.3, 9.83, 19.46], [-4.61, 8.2, 19.46], [-4.61, 6.56, 21.76], [-2.3, 11.46, 21.76], [-2.3, 9.83, 24.07], [-4.61, 8.2, 24.07], [-4.84, 6.74, 26.45], [-2.25, 11.33, 26.54], [-2.02, 9.47, 28.73], [-4.69, 8.29, 28.81], [-4.61, 12.66, 8.52], [2.3, 4.78, 7.72], [2.31, 3.36, 10.16], [0.0, 1.7, 10.27], [0.0, 0.0, 12.55], [2.3, 4.91, 12.55], [2.3, 3.28, 14.85], [0.0, 1.65, 14.85], [0.0, 0.0, 17.16], [2.3, 4.91, 17.16], [2.3, 3.28, 19.46], [0.0, 1.65, 19.46], [0.0, 0.0, 21.76], [2.3, 4.91, 21.76], [2.3, 3.28, 24.07], [0.0, 1.65, 24.07], [-9.09, 6.54, 26.46], [2.45, 4.96, 26.33], [2.45, 3.57, 28.76], [0.02, 2.22, 28.09], [-0.0, 6.11, 8.52], [-2.31, 4.78, 7.72], [-2.3, 3.36, 10.16], [0.0, 8.26, 10.27], [0.0, 6.56, 12.55], [-2.3, 4.91, 12.55], [-2.3, 3.28, 14.85], [0.0, 8.2, 14.85], [0.0, 6.56, 17.16], [-2.3, 4.91, 17.16], [-2.3, 3.28, 19.46], [0.0, 8.2, 19.46], [0.0, 6.56, 21.76], [-2.3, 4.91, 21.76], [-2.3, 3.28, 24.07], [0.0, 8.2, 24.07], [0.05, 6.39, 26.27], [-2.48, 5.11, 26.23], [-2.62, 2.94, 27.9], [0.17, 7.68, 28.81], [-0.35, 2.69, 52.07], [1.8, 3.63, 52.75], [-6.47, 9.5, 50.54], [-6.39, 6.99, 50.34], [-0.67, 2.92, 48.22], [1.72, 3.69, 48.31], [-6.48, 9.5, 46.13], [-6.39, 6.99, 46.12], [-0.71, 2.95, 43.97], [1.68, 3.72, 43.97], [-6.48, 9.5, 41.82], [-6.39, 6.99, 41.82], [-0.71, 2.95, 39.67], [1.68, 3.72, 39.67], [-6.48, 9.5, 37.52], [-6.39, 6.99, 37.51], [-0.79, 2.91, 35.34], [1.59, 3.76, 35.4], [-6.57, 9.59, 33.24], [-6.44, 7.08, 33.17], [-0.42, 2.4, 31.03], [1.58, 3.9, 31.12], [-4.96, 5.97, 52.07], [-2.81, 6.9, 52.75], [-1.86, 6.23, 50.54], [-1.78, 3.72, 50.34], [-5.28, 6.2, 48.22], [-2.89, 6.97, 48.31], [-1.87, 6.23, 46.13], [-1.78, 3.72, 46.12], [-5.32, 6.23, 43.97], [-2.93, 6.99, 43.97], [-1.87, 6.23, 41.82], [-1.78, 3.72, 41.82], [-5.32, 6.23, 39.67], [-2.93, 6.99, 39.67], [-1.87, 6.23, 37.52], [-1.78, 3.72, 37.51], [-5.38, 6.28, 35.32], [-2.93, 6.91, 35.36], [-1.75, 5.94, 33.35], [-1.74, 3.45, 33.04], [-5.1, 6.45, 31.11], [-2.6, 6.71, 31.16], [1.95, 5.97, 52.07], [-0.51, 0.35, 52.75], [-8.77, 6.23, 50.54], [-4.08, 10.27, 50.34], [1.63, 6.2, 48.22], [-0.59, 0.41, 48.31], [-8.78, 6.23, 46.13], [-4.08, 10.27, 46.12], [1.59, 6.23, 43.97], [-0.63, 0.44, 43.97], [-8.78, 6.23, 41.82], [-4.08, 10.27, 41.82], [1.59, 6.23, 39.67], [-0.63, 0.44, 39.67], [-8.78, 6.23, 37.52], [-4.08, 10.27, 37.51], [1.63, 6.27, 35.37], [-0.58, 0.41, 35.36], [-4.19, 12.72, 33.18], [-4.14, 10.21, 33.47], [1.52, 6.45, 31.18], [4.0, 6.5, 30.97], [-2.66, 9.24, 52.07], [-5.12, 3.63, 52.75], [-4.16, 2.95, 50.54], [0.53, 6.99, 50.34], [-2.98, 9.48, 48.22], [-5.2, 3.69, 48.31], [-4.17, 2.95, 46.13], [0.52, 6.99, 46.12], [-3.02, 9.5, 43.97], [-5.24, 3.72, 43.97], [-4.17, 2.95, 41.82], [0.52, 6.99, 41.82], [-3.02, 9.5, 39.67], [-5.24, 3.72, 39.67], [-4.17, 2.95, 37.52], [0.52, 6.99, 37.51], [-2.89, 9.41, 35.5], [-5.17, 3.76, 35.3], [-4.23, 3.1, 33.01], [0.46, 7.13, 33.32], [-2.79, 9.05, 31.82], [-5.53, 3.96, 30.94]], "largest_force_eV_per_A": 0.027}, "run_times": ["structure search with the learned potential PET-MAD and D3 (148 atoms): 166 s on 16 vCPUs (Intel Xeon).", "r²SCAN+rVV10 potentials and edges of a bulk crystal in our DFT code, 2 runs (2 to 4 atoms): 4 to 13 s each on 16 vCPUs (AMD EPYC, Intel Xeon).", "HSE06 band edges of a bulk crystal in our DFT code, 2 runs (2 to 4 atoms): 7 to 8 s each on 16 vCPUs (AMD EPYC, Intel Xeon).", "r²SCAN+rVV10 relaxation of a slab in our DFT code, 5 runs (60 to 148 atoms): 85 to 590 s each on 16 vCPUs (AMD EPYC, Intel Xeon).", "r²SCAN+rVV10 single point of a slab in our DFT code, 5 runs (60 to 148 atoms): 73 to 517 s each on 16 vCPUs (AMD EPYC, Intel Xeon)."]}